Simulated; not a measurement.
{"material": "P6₃/mmc Zr₂InN(0001) on P3₁21 GaAsO₄(0001)", "family": "metals on semiconductors and insulators", "design": {"substrate": "GaAsO4", "film": "Zr2InN", "fit": 1}, "method": "One abrupt interface between two stoichiometric slabs in vacuum, at 0 K, with the film strained to the substrate. Indices are on the axes of each space group's standard setting. Each crystal was relaxed beforehand in r²SCAN+rVV10 in VASP. The learned potential PET-MAD ranked its faces and endings, and with D3 chose the arrangement, and but for magnetic metals and some other magnets set the film's thinning and inner displacements and each slab's far face, which DFT holds as they are. r²SCAN+rVV10 in our DFT code (PAW, 480 eV, dipole correction) relaxed up to 6 Å on each side of the interface, and the same atoms of each slab alone, for up to three pairs of endings. The values are those of the pair with the highest work of separation less the cost of its two cuts, which is the potential's less what the bare slabs gain in DFT. Band edges are those of the unstrained bulk crystals in HSE06, plus any spin–orbit shift from r²SCAN in VASP, lined up by the atoms' potentials in each slab's middle, and followed to the interface along any field there.", "check_against_measurements": {"summary": "The barriers were compared with published measurements on 249 pairs, whatever face was measured and with a pair's two barriers related by its measured gap, and were 0.45 eV off for electrons and 0.53 for holes (root mean square), with the largest misses on wide gaps. Their differences between two substrates under one metal beat predicting none, though for electrons only narrowly without the gaps of over 5 eV, but those between two metals on one substrate didn't: they were 0.44 eV off against 0.38, though 70% of those measured at 0.2 eV or more had the right sign. The works were compared with those of 62 pairs, mostly from liquid drops on ceramics or glass and then raised by 28% (the median by which the solid metals' calculated surface energies exceed their liquids' measured surface tensions), and were 0.76 J/m² too high on average, most of all on nitrides, SiC and diamond, and their differences were worse than predicting none (1.04 against 0.54 J/m²). The dipole is unchecked. Where two metals' barriers were calculated to differ by 0.65 eV or more, the measured difference was typically a third of that, so a ranking of metals is the calculation's, and may not hold in real contacts. The 25 electron barriers that were calculated at 0.6 eV or less, with 1.5 eV or more for holes, were 0.5 eV too low on average. About a fifth of the library was added after this comparison: most of its magnets, ordered alloys and semimetals, every crystal of over 24 atoms, and those with Pr, Nd or a noble gas. Eleven electron barriers with those metals, seven of them Cr's, were then 0.77 eV off, or 0.43 without Cr on BN, which was 2.2 eV too low. Three more were stopped unfinished.", "properties": {"electron barrier": {"bar": "missed, with an error in a change of substrate of 0.63 eV, against a bar of 0.40 and 1.31 for predicting no change", "least_change_taken_as_resolved": "0.65 eV"}, "hole barrier": {"bar": "missed, with an error in a change of substrate of 0.80 eV, against a bar of 0.40 and 1.71 for predicting no change", "least_change_taken_as_resolved": "0.8 eV"}}, "failed": {"a barrier's change between two metals on one substrate": "an error of 0.44 eV, against a bar of 0.40 and 0.38 for predicting no change", "work of separation": "an error in a change of 1.04 J/m², against a bar of 0.45 and 0.54 for predicting no change"}}, "known_limit": "Against measurements of liquid metals on crystals with a gap, this method's works of separation did worse than predicting no change. They are those of ideal, clean faces, and can be many times the measured ones, above all on diamond, SiC and nitrides.", "warnings": ["Nothing tests how far the two crystals would react in time, or whether this interface could be grown. Other faces, endings or oxygen contents can give very different values."], "caution": "Some of these results are doubtful; see the notes after them.", "substrate": {"formula": "GaAsO4", "space_group": "P3_121", "lattice_lengths_A": [4.926, 4.926, 11.423], "face": "(0001)", "cells_in_the_ending": 4, "outer_planes_before_relaxing": "Ga₂, O₄ at 0.5 Å, O₄ at 1.5 Å, As₄ at 1.9 Å", "on_the_relaxed_bare_face": "each element's outermost atom lies at a depth of 0.0 Å for O, 0.6 Å for Ga and 1.2 Å for As", "hse06_gap_eV": 5.31, "r2scan_rvv10_gap_without_spin_orbit_coupling_eV": 4.0, "spin_orbit_coupling_included": true, "bare_ionisation_energy_eV": 9.37, "bare_electron_affinity_eV": 4.06}, "film": {"formula": "Zr2InN", "space_group": "P6_3/mmc", "lattice_lengths_A": [3.285, 3.285, 14.876], "face": "(0001)", "cells_in_the_ending": 1, "outer_planes_before_relaxing": "Zr, N at 1.3 Å, Zr at 2.5 Å", "on_the_relaxed_bare_face": "each element's outermost atom lies at a depth of 0.0 Å for Zr, 1.2 Å for N and 4.9 Å for In", "note": "The lattice lengths are the unstrained crystal's, and the bare levels the strained film's.", "bare_work_function_eV": 4.57}, "fit": "9 cells of Zr₂InN(0001) on 4 of GaAsO₄(0001), with [2-1-10] along [11-20], in 84.1 Å² and 192 atoms; the film is strained by −0.1% and −0.1% in the plane and +0.0% along its normal", "values": {"electron_barrier_eV": 0.65, "hole_barrier_eV": 4.66, "work_of_separation_J_per_m2": 5.29, "shortest_distance_across_A": 2.04, "interface_dipole_eV": -0.14}, "standard_errors": {}, "definitions": {"electron_barrier_eV": "The substrate's conduction edge less the Fermi level.", "hole_barrier_eV": "The Fermi level less the substrate's valence edge.", "work_of_separation_J_per_m2": "The energy to part the interface into two relaxed slabs, with the film still strained.", "shortest_distance_across_A": "The shortest distance between an atom of the substrate and one of the film.", "interface_dipole_eV": "How far joining raises the film's levels against the substrate's, from where a common vacuum level puts them."}, "search": ["the learned potential PET-MAD, with D3's dispersion, relaxed 32 placings of 2 pairs of endings, and has a work of separation of 5.17 J/m² for this one", "GaAsO₄(0001) is made neutral by a partly filled outer plane, and ends, before relaxing and in 4 cells of its face, in Ga₂, O₄ at 0.5 Å, O₄ at 1.5 Å, As₄ at 1.9 Å", "Zr₂InN ends, before relaxing and in one cell of its face, in Zr, N at 1.3 Å, Zr at 2.5 Å"], "other_endings": [], "bonding": "shortest distance across 2.04 Å (Zr–O, the film's atom first); contacts within 1.17 times their covalent radii and 0.7 Å of both atoms' shortest: Zr–O 21.4 per nm² at 2.04–2.59 Å, Zr–Ga 2.4 per nm² at 2.69–2.83 Å, Zr–As 1.2 per nm² at 2.82 Å", "structure": {"cell_A": [[9.852, 0.0, 0.0], [-4.926, 8.532, 0.0], [0.0, 0.0, 46.08]], "symbols": "Ga Ga O O O O O O O O As As As As O O O O O O O O Ga Ga Ga Ga O O O O O O O O As As As As O O O O O O O O Ga Ga Ga Ga O O O O O O O O As As As As O O O O O O O O Ga Ga Ga Ga O O O O O O O O As As As As O O O O O O O O Ga Ga Ga Ga O O O O O O O O As As As As O O O O O O O O Ga Ga In Zr N Zr In Zr N Zr In Zr N Zr In Zr N Zr In Zr N Zr In Zr N Zr In Zr N Zr In Zr N Zr In Zr N Zr In Zr N Zr In Zr N Zr In Zr N Zr In Zr N Zr In Zr N Zr In Zr N Zr In Zr N Zr In Zr N Zr In Zr N Zr", "substrate_atoms": 120, "positions_from_the_learned_potential_A": [[-2.51, 5.53, 7.49], [4.88, 1.26, 7.45], [6.33, 0.18, 6.98], [5.84, 4.57, 7.07], [3.4, 0.29, 7.08], [-1.09, 4.41, 7.0], [0.31, 6.69, 8.51], [3.99, 2.81, 7.65], [-3.39, 7.11, 7.63], [7.69, 2.4, 8.51], [1.41, 7.93, 8.55], [4.76, 4.16, 8.33], [-2.62, 8.44, 8.32], [-1.06, 3.64, 8.56], [5.53, 0.83, 9.24], [3.65, 5.36, 8.71], [1.2, 1.1, 8.72], [-1.85, 5.08, 9.27], [2.88, 7.89, 9.38], [5.51, 3.79, 9.78], [-1.88, 8.07, 9.77], [0.43, 3.6, 9.36], [3.78, 6.48, 10.21], [6.36, 2.22, 10.23], [-1.05, 6.51, 10.23], [1.31, 2.19, 10.23], [7.97, 2.64, 10.99], [5.47, 6.77, 10.87], [3.01, 2.49, 10.86], [0.56, 6.9, 10.99], [2.95, 5.91, 11.75], [5.45, 1.76, 11.84], [-1.93, 6.03, 11.84], [0.49, 1.63, 11.77], [-1.09, 1.89, 12.25], [-3.55, 6.16, 12.25], [3.83, 1.89, 12.25], [1.37, 6.16, 12.25], [8.14, 0.37, 12.67], [5.68, 4.64, 12.67], [3.22, 0.37, 12.67], [0.75, 4.64, 12.67], [1.13, 7.15, 13.61], [3.6, 2.88, 13.61], [-3.79, 7.15, 13.61], [-1.33, 2.88, 13.61], [7.12, 0.0, 14.16], [4.66, 4.27, 14.16], [-2.73, 8.53, 14.16], [-0.26, 4.27, 14.16], [6.06, 1.39, 14.7], [3.6, 5.65, 14.7], [1.13, 1.39, 14.7], [-1.33, 5.65, 14.7], [3.22, 8.16, 15.65], [5.68, 3.89, 15.65], [-1.71, 8.16, 15.65], [0.75, 3.89, 15.65], [3.83, 6.64, 16.06], [6.3, 2.37, 16.06], [-1.09, 6.64, 16.06], [1.37, 2.37, 16.06], [7.92, 2.6, 16.47], [5.46, 6.87, 16.47], [3.0, 2.6, 16.47], [0.53, 6.87, 16.47], [3.1, 5.94, 17.42], [5.56, 1.68, 17.42], [-1.83, 5.94, 17.42], [0.63, 1.68, 17.42], [-1.1, 1.9, 17.96], [6.29, 6.17, 17.96], [3.83, 1.9, 17.96], [1.36, 6.17, 17.96], [8.08, 0.29, 18.51], [5.62, 4.55, 18.51], [3.16, 0.29, 18.51], [0.7, 4.55, 18.51], [1.18, 7.24, 19.45], [3.64, 2.97, 19.45], [-3.75, 7.24, 19.45], [-1.29, 2.97, 19.45], [7.11, 0.0, 19.87], [4.65, 4.27, 19.87], [2.18, 0.0, 19.87], [-0.28, 4.27, 19.87], [6.11, 1.28, 20.29], [3.71, 5.59, 20.37], [1.24, 1.34, 20.24], [-1.24, 5.59, 20.26], [3.11, 8.25, 21.27], [5.58, 3.9, 21.23], [-1.92, 8.19, 21.31], [0.69, 3.96, 21.22], [3.84, 6.67, 21.84], [6.1, 2.27, 21.83], [-1.27, 6.56, 21.79], [1.41, 2.36, 21.75], [7.78, 2.67, 22.57], [5.38, 7.15, 22.82], [2.97, 2.51, 22.64], [0.32, 7.03, 22.63], [2.8, 5.99, 23.27], [5.27, 1.33, 23.18], [-2.17, 5.52, 23.04], [0.38, 1.41, 22.99], [8.48, 1.38, 23.5], [5.92, 5.57, 23.68], [3.79, 1.76, 23.97], [1.18, 6.01, 23.64], [7.32, 0.75, 25.74], [5.71, 3.64, 25.7], [2.87, 0.14, 24.27], [0.48, 4.49, 23.75], [0.99, 6.57, 25.35], [2.42, 3.77, 25.7], [4.02, 6.49, 25.73], [-0.95, 2.57, 24.92], [-3.99, 8.49, 24.17], [-1.29, 4.53, 24.46], [2.44, 3.69, 39.1], [0.8, 2.75, 36.6], [0.8, 4.65, 35.38], [2.44, 3.7, 34.11], [0.8, 2.75, 31.64], [2.43, 3.67, 29.21], [0.82, 4.59, 27.95], [0.77, 2.77, 26.52], [5.72, 3.69, 39.1], [4.08, 2.75, 36.6], [4.08, 4.65, 35.38], [5.73, 3.7, 34.11], [4.09, 2.75, 31.64], [5.73, 3.69, 29.2], [4.12, 4.63, 27.94], [4.06, 2.79, 26.61], [-0.85, 3.69, 39.1], [7.37, 2.75, 36.6], [-2.48, 4.65, 35.38], [-0.84, 3.7, 34.11], [7.37, 2.75, 31.64], [-0.84, 3.67, 29.18], [-2.51, 4.63, 27.95], [7.39, 2.72, 26.59], [4.08, 0.85, 39.1], [-2.48, 8.44, 36.6], [2.44, 1.8, 35.38], [4.09, 0.86, 34.11], [-2.48, 8.44, 31.64], [4.07, 0.86, 29.16], [2.4, 1.82, 27.88], [-2.48, 8.46, 26.5], [7.36, 0.85, 39.1], [0.8, 8.44, 36.6], [5.73, 1.8, 35.38], [7.37, 0.86, 34.11], [0.8, 8.44, 31.64], [7.39, 0.85, 29.22], [5.77, 1.81, 27.92], [0.85, 8.42, 26.7], [0.8, 0.85, 39.1], [4.08, 8.44, 36.6], [-0.84, 1.8, 35.38], [0.8, 0.86, 34.11], [4.09, 8.44, 31.64], [0.81, 0.86, 29.14], [-0.84, 1.78, 27.89], [4.13, 8.38, 26.6], [0.8, 6.53, 39.1], [-0.84, 5.6, 36.6], [-0.84, 7.49, 35.38], [0.8, 6.54, 34.11], [-0.84, 5.6, 31.64], [0.81, 6.54, 29.23], [-0.85, 7.53, 27.95], [-0.82, 5.64, 26.86], [4.08, 6.53, 39.1], [2.44, 5.6, 36.6], [2.44, 7.49, 35.38], [4.09, 6.54, 34.11], [2.44, 5.6, 31.64], [4.09, 6.54, 29.22], [2.45, 7.51, 27.96], [2.49, 5.57, 26.75], [-2.49, 6.53, 39.1], [5.72, 5.6, 36.6], [-4.12, 7.49, 35.38], [-2.48, 6.54, 34.11], [5.73, 5.6, 31.64], [-2.5, 6.57, 29.18], [-4.12, 7.48, 27.91], [5.79, 5.61, 26.52]], "relaxed_positions_A": [[-2.51, 5.53, 7.49], [4.88, 1.26, 7.45], [6.33, 0.18, 6.98], [5.84, 4.57, 7.07], [3.4, 0.29, 7.08], [-1.09, 4.41, 7.0], [0.31, 6.69, 8.51], [3.99, 2.81, 7.65], [-3.39, 7.11, 7.63], [7.69, 2.4, 8.51], [1.41, 7.93, 8.55], [4.76, 4.16, 8.33], [-2.62, 8.44, 8.32], [-1.06, 3.64, 8.56], [5.53, 0.83, 9.24], [3.65, 5.36, 8.71], [1.2, 1.1, 8.72], [-1.85, 5.08, 9.27], [2.88, 7.89, 9.38], [5.51, 3.79, 9.78], [-1.88, 8.07, 9.77], [0.43, 3.6, 9.36], [3.78, 6.48, 10.21], [6.36, 2.22, 10.23], [-1.05, 6.51, 10.23], [1.31, 2.19, 10.23], [7.97, 2.64, 10.99], [5.47, 6.77, 10.87], [3.01, 2.49, 10.86], [0.56, 6.9, 10.99], [2.95, 5.91, 11.75], [5.45, 1.76, 11.84], [-1.93, 6.03, 11.84], [0.49, 1.63, 11.77], [-1.09, 1.89, 12.25], [-3.55, 6.16, 12.25], [3.83, 1.89, 12.25], [1.37, 6.16, 12.25], [8.14, 0.37, 12.67], [5.68, 4.64, 12.67], [3.22, 0.37, 12.67], [0.75, 4.64, 12.67], [1.13, 7.15, 13.61], [3.6, 2.88, 13.61], [-3.79, 7.15, 13.61], [-1.33, 2.88, 13.61], [7.12, 0.0, 14.16], [4.66, 4.27, 14.16], [-2.73, 8.53, 14.16], [-0.26, 4.27, 14.16], [6.06, 1.39, 14.7], [3.6, 5.65, 14.7], [1.13, 1.39, 14.7], [-1.33, 5.65, 14.7], [3.22, 8.16, 15.65], [5.68, 3.89, 15.65], [-1.71, 8.16, 15.65], [0.75, 3.89, 15.65], [3.83, 6.64, 16.06], [6.3, 2.37, 16.06], [-1.09, 6.64, 16.06], [1.37, 2.37, 16.06], [7.92, 2.6, 16.47], [5.46, 6.87, 16.47], [3.0, 2.6, 16.47], [0.53, 6.87, 16.47], [3.1, 5.94, 17.42], [5.56, 1.68, 17.42], [-1.83, 5.94, 17.42], [0.63, 1.68, 17.42], [-1.1, 1.9, 17.96], [6.29, 6.17, 17.96], [3.83, 1.9, 17.96], [1.36, 6.17, 17.96], [8.08, 0.29, 18.51], [5.62, 4.55, 18.51], [3.16, 0.29, 18.51], [0.7, 4.55, 18.51], [1.18, 7.24, 19.45], [3.64, 2.97, 19.45], [-3.75, 7.24, 19.45], [-1.29, 2.97, 19.45], [7.11, 0.0, 19.87], [4.65, 4.27, 19.87], [2.18, 0.0, 19.87], [-0.28, 4.27, 19.87], [6.11, 1.28, 20.25], [3.73, 5.6, 20.36], [1.24, 1.34, 20.24], [-1.24, 5.58, 20.26], [3.14, 8.24, 21.24], [5.61, 3.9, 21.19], [-1.89, 8.17, 21.28], [0.73, 3.96, 21.17], [3.85, 6.67, 21.85], [6.13, 2.26, 21.82], [-1.29, 6.54, 21.83], [1.41, 2.37, 21.77], [7.82, 2.63, 22.49], [5.41, 7.12, 22.79], [3.03, 2.53, 22.56], [0.31, 7.05, 22.61], [2.79, 6.02, 23.22], [5.29, 1.32, 23.14], [-2.2, 5.49, 23.05], [0.39, 1.42, 22.98], [8.49, 1.39, 23.51], [5.89, 5.54, 23.7], [3.81, 1.78, 23.93], [1.18, 6.05, 23.64], [7.31, 0.76, 25.69], [5.75, 3.64, 25.63], [2.84, 0.25, 24.25], [0.5, 4.52, 23.68], [1.01, 6.58, 25.33], [2.41, 3.76, 25.65], [4.03, 6.47, 25.69], [-1.0, 2.62, 24.87], [-3.99, 8.48, 24.2], [-1.24, 4.53, 24.47], [2.45, 3.68, 39.11], [0.81, 2.74, 36.61], [0.81, 4.64, 35.39], [2.45, 3.69, 34.12], [0.81, 2.74, 31.65], [2.43, 3.66, 29.2], [0.82, 4.59, 27.94], [0.79, 2.79, 26.58], [5.73, 3.68, 39.11], [4.09, 2.74, 36.61], [4.1, 4.64, 35.39], [5.74, 3.69, 34.12], [4.1, 2.74, 31.65], [5.75, 3.69, 29.18], [4.15, 4.62, 27.92], [4.08, 2.81, 26.57], [-0.83, 3.68, 39.11], [7.38, 2.74, 36.61], [-2.47, 4.64, 35.39], [-0.83, 3.69, 34.12], [7.38, 2.74, 31.65], [-0.83, 3.67, 29.18], [-2.5, 4.64, 27.93], [7.37, 2.68, 26.59], [4.09, 0.83, 39.11], [-2.47, 8.43, 36.61], [2.45, 1.79, 35.39], [4.1, 0.84, 34.12], [-2.47, 8.43, 31.65], [4.07, 0.86, 29.17], [2.42, 1.82, 27.87], [-2.43, 8.47, 26.55], [7.38, 0.83, 39.11], [0.81, 8.43, 36.61], [5.74, 1.79, 35.39], [7.38, 0.84, 34.12], [0.81, 8.43, 31.65], [7.4, 0.86, 29.21], [5.77, 1.81, 27.9], [0.84, 8.45, 26.72], [0.81, 0.83, 39.11], [4.09, 8.43, 36.61], [-0.83, 1.79, 35.39], [0.81, 0.84, 34.12], [4.1, 8.43, 31.65], [0.82, 0.85, 29.14], [-0.85, 1.78, 27.86], [4.09, 8.34, 26.66], [0.81, 6.52, 39.11], [-0.83, 5.58, 36.61], [-0.83, 7.48, 35.39], [0.81, 6.53, 34.12], [-0.83, 5.58, 31.65], [0.82, 6.55, 29.22], [-0.84, 7.55, 27.97], [-0.83, 5.64, 26.89], [4.09, 6.52, 39.11], [2.45, 5.58, 36.61], [2.45, 7.48, 35.39], [4.1, 6.53, 34.12], [2.45, 5.58, 31.65], [4.12, 6.54, 29.21], [2.44, 7.51, 27.94], [2.5, 5.55, 26.74], [-2.48, 6.52, 39.11], [5.74, 5.58, 36.61], [-4.11, 7.48, 35.39], [-2.47, 6.53, 34.12], [5.74, 5.58, 31.65], [-2.48, 6.57, 29.18], [-4.08, 7.49, 27.89], [5.79, 5.61, 26.52]], "largest_force_eV_per_A": 0.059}, "notes_on_the_results": {"warnings": ["GaAsO₄'s bare levels, and so the dipole, are those of its partly filled plane, and may be far from a real surface's. So may the line-up, where the crystals hardly bond.", "The joined cell has rearranged, moving an atom of O in GaAsO₄ by 2.2 Å, and another search could end elsewhere.", "The crystals have begun to react or mix, and the values include that. These atoms have lost at least half of their shortest bonds to their own crystal, and are bonded to the other: 1 As of GaAsO₄ (from O to Zr) and 4 O of GaAsO₄ (from As to Zr).", "Alone, the slab of GaAsO₄ has rearranged, moving an atom of O by 1.4 Å. Its bare levels are that slab's, and the work is measured against it."]}, "run_times": ["structure search with the learned potential PET-MAD and D3 (192 atoms): 628 s on 16 vCPUs (Intel Xeon).", "r²SCAN+rVV10 potentials and edges of a bulk crystal in our DFT code (18 atoms): 16 s on 16 vCPUs (AMD EPYC).", "HSE06 band edges of a bulk crystal in our DFT code (18 atoms): 16 s on 16 vCPUs (AMD EPYC).", "r²SCAN+rVV10 relaxation of a slab in our DFT code, 3 runs (72 to 192 atoms): 96 to 654 s each on 16 vCPUs (Intel Xeon).", "r²SCAN+rVV10 single point of a slab in our DFT code (192 atoms): 444 s on 60 vCPUs (Intel Xeon).", "r²SCAN+rVV10 single point of a slab in our DFT code, 2 runs (72 to 120 atoms): 95 to 291 s each on 16 vCPUs (Intel Xeon)."]}